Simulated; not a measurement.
{"property": "binding of a point defect to a dislocation", "host": "Ir", "host_structure": "fcc", "dislocation": "1/2⟨110⟩ 60° dislocation", "burgers_vector": "1/2⟨110⟩, 2.71 Å long", "line": "⟨110⟩", "glide_plane": "{111}", "defect": "Cr in place of Ir", "series": ["Substitutes for Ir, and its vacancy, at the 1/2⟨110⟩ 60° dislocation in Ir, by defect", "Cr in place of Ir at the dislocations of Ir, by dislocation", "Substitutional Cr at the 1/2⟨110⟩ 60° dislocation in fcc elements, by host"], "definition": "The defect's energy in the perfect crystal less that at its best place found at the core, each over the same cell without it, so that a positive value means attraction. The defect is defined by the atoms added and removed, and may take any shape.", "cell": "A periodic cell of 630 atoms, 8.1 Å long along the line, has two straight dislocations of opposite sign. Each lies 24 Å from the nearest other, and the cell was strained to cancel its mean normal stresses across the line, which leaves shear stresses of up to 2.5 GPa. Like dislocations repeat every 41 Å on a glide plane, which makes a split or spread core narrower than a lone one. One dislocation takes the defect.", "method": "Plane-wave PAW DFT in our DFT code, at 0 K, with no vibrations or spin–orbit coupling. Every run has a cutoff of 330 eV (the middle of its fade, and below the program's default for many elements), with our DFT code's larger frozen core for Ir, and Gaussian smearing of 0.25 eV. PBEsol relaxed the structures, at its own lattice. The values in r²SCAN and RPBE are single points on those, scaled to each one's own volume. Each supercell's energy follows our DFT code's search for lower electronic states, magnetic ones included. The reference is a perfect supercell of 243 atoms with the same length along the line. Forces are under 0.02 eV/Å, with the atoms over 11 Å across the line from the defect held, on a 1×1×2 k-mesh that is shifted by a quarter step. Half-shifted meshes of 2×2×7 and 3×3×8 in the two cells, run from the same moments with no new search, change PBEsol's binding by +0.01 eV, which is added to each method's value. They also decide between places within 0.08 eV.", "search": "At the core the learned potential PET-OMat made 42 relaxations, from unlike sites and from random leaps. DFT relaxed 6 structures: the lowest of those and some sites picked for their strain or bonding. The perfect crystal was searched likewise, with 1 in DFT.", "known_errors": "This kind of calculation narrowly missed its check against measurements. r²SCAN gave 9 of 13 bindings within a factor of 1.5 (median error 18%), while H in Al, N in Fe, O in Ta and Ag in Al were 36 to 70% too weak. Differences between like cases had 13 of 16 signs right, but a median error of 53%, where 50% was allowed. That covers only the hosts Al, Fe, Ni, Cu, Ag, Ta and W. In a test with embedded-atom potentials, this cell bound a vacancy 15% more strongly in Al and 26% more strongly in Cu than a cell over twice as wide. In 5 DFT repeats, a line at least half as long again changed the binding by 0.015 eV (3%) on average. In 11 random cases, a search twice as wide and from another seed changed none by over 0.03 eV (3%). On nine bindings in Al, Cu, Mo and W, eight of them in smaller cells, r²SCAN in VASP differed by 0.012 eV (2%) on average, and by at most 0.035 eV (9%). On 27 in Al, Nb and Ta it differed by 0.029 eV (4%) on average, and most for Fe, whose moments differed too: by 0.12 eV (14%) in Ta, and by 0.23 eV in Nb, where our DFT code found no binding. In 58 tests of r²SCAN, PBEsol and RPBE on small cells, these settings gave forces within 0.5% of those at 600 eV with the default cores.", "binding_energy_eV": {"PBEsol": 0.3, "r²SCAN": 0.25, "RPBE": 0.25}, "agreement": "All find attraction. They span 0.05 eV, or 19% of their mean size.", "by_place": {"about": "PBEsol's binding at each unlike place that it relaxed, on the relaxations' mesh, plus the finer meshes' change of the best place's binding. So the other rows can be 0.1 eV off.", "columns": ["x from the core's middle (Å)", "y", "the clean site's volume (% over the crystal's)", "nearest atoms", "binding (eV)"], "rows": [[-0.5, -3.2, -2.8, "12 Ir at 2.56–2.71 Å", 0.3], [-2.7, -3.2, -3.2, "12 Ir at 2.57–2.71 Å", 0.29], [1.0, -0.9, -1.4, "12 Ir at 2.54–2.80 Å", 0.26], [-3.5, -1.0, -2.1, "11 Ir at 2.53–2.71 Å", 0.15], [0.3, -12.1, -0.2, "12 Ir at 2.66–2.68 Å", 0.03, "between the dislocations"], [-3.3, 1.3, 8.2, "12 Ir at 2.57–3.03 Å", -0.11]]}, "structures_in_PBEsol": {"about": "Of the main states. Atoms are given in Å from the guest, with z along the line, and at the core y normal to {111}. The crystal's nearest neighbours are 2.71 Å apart. A Löwdin charge depends on its basis, and suits only a comparison of the two places.", "clean_core": {"atoms_unlike_the_crystal's_by_common_neighbour_analysis_in_2.71_ang_of_line": {"hcp": 7, "other": 3}}, "at_the_core": {"ang_from_the_core's_middle": 3.2, "side": "the extra half-plane's (compressed)", "clean_site's_Voronoi_volume_percent_over_the_crystal's": -2.8, "nearest_atoms": "12 Ir at 2.56–2.71 Å", "ang_off_its_site": 0.03, "host_atoms_that_moved_over_0.3_bonds": 0, "Lowdin_charge_e": 0.29, "moment_added_to_the_cell_muB": 0.0, "atoms": ["Cr 0.00 0.00 0.00", "Ir 2.22 -0.01 1.27", "Ir -2.23 -0.03 -1.29", "Ir -0.77 2.15 -1.24", "Ir 2.22 0.00 -1.38", "Ir -2.23 -0.03 1.37", "Ir 1.46 2.20 0.05", "Ir 0.00 -0.03 2.66", "Ir 0.73 -2.21 1.30", "Ir -0.01 -0.02 -2.67", "Ir -0.77 2.15 1.43", "Ir -1.53 -2.23 -0.01", "Ir 0.73 -2.22 -1.38", "Ir -2.99 2.20 0.13", "Ir 3.01 -2.22 -0.09", "Ir 1.46 2.24 -2.65", "Ir -1.54 -2.25 2.70", "Ir 1.45 2.24 2.76", "Ir -1.54 -2.25 -2.71"]}, "in_the_perfect_crystal": {"nearest_atoms": "12 Ir at 2.66–2.67 Å", "ang_off_its_site": 0.0, "host_atoms_that_moved_over_0.3_bonds": 0, "Lowdin_charge_e": 0.3, "moment_added_to_the_cell_muB": 0.0, "atoms": ["Cr 0.00 0.00 0.00", "Ir 0.00 0.00 2.66", "Ir 0.00 0.00 -2.66", "Ir 1.54 2.18 0.00", "Ir -1.54 -2.18 0.00", "Ir -0.77 2.18 1.33", "Ir 2.31 0.00 1.33", "Ir 0.77 -2.18 -1.34", "Ir -2.31 0.00 -1.34", "Ir -2.31 0.00 1.33", "Ir 0.77 -2.18 1.34", "Ir 2.31 0.00 -1.34", "Ir -0.77 2.18 -1.34", "Ir 1.56 2.21 2.71", "Ir -1.56 -2.21 -2.71", "Ir 3.12 -2.21 0.00", "Ir -3.12 2.21 0.00", "Ir -1.56 -2.21 2.71", "Ir 1.56 2.21 -2.71"]}}, "run_times": ["PBEsol relaxation of the host alone in the dipole's cell, with a search for lower electronic states, in our DFT code (630 atoms): 256 s on one H200.", "a search of a defect's sites and shapes, with the learned potential PET-OMat, 2 runs (243 to 630 atoms): 46 to 109 s each on 16 vCPUs (AMD EPYC).", "PBEsol relaxation of the defect in the dipole's cell, with a search for lower electronic states, in our DFT code, 6 runs (630 atoms): 219 to 253 s each on one H100.", "PBEsol single point of the host alone in the dipole's cell, on a finer mesh, in our DFT code (630 atoms): 186 s on one H100.", "PBEsol single point of the defect in the dipole's cell, on a finer mesh, in our DFT code, 3 runs (630 atoms): 308 to 316 s each on one H100.", "r²SCAN single point of the defect in the dipole's cell, with a search for lower electronic states, in our DFT code (630 atoms): 178 s on one H100.", "r²SCAN single point of the host alone in the dipole's cell, with a search for lower electronic states, in our DFT code (630 atoms): 294 s on one H200.", "RPBE single point of the defect in the dipole's cell, with a search for lower electronic states, in our DFT code (630 atoms): 185 s on one H100.", "RPBE single point of the host alone in the dipole's cell, with a search for lower electronic states, in our DFT code (630 atoms): 198 s on one H200.", "PBEsol relaxation of the host alone in the perfect supercell, with a search for lower electronic states, in our DFT code (243 atoms): 751 s on 16 vCPUs (AMD EPYC).", "PBEsol relaxation of the defect in the perfect supercell, with a search for lower electronic states, in our DFT code (243 atoms): 1,363 s on 16 vCPUs (AMD EPYC).", "PBEsol single point of the host alone in the perfect supercell, on a finer mesh, in our DFT code (243 atoms): 41 s on one H200.", "PBEsol single point of the defect in the perfect supercell, on a finer mesh, in our DFT code (243 atoms): 51 s on one H100.", "r²SCAN single point of the defect in the perfect supercell, with a search for lower electronic states, in our DFT code (243 atoms): 983 s on 16 vCPUs (AMD EPYC).", "r²SCAN single point of the host alone in the perfect supercell, with a search for lower electronic states, in our DFT code (243 atoms): 1,219 s on 16 vCPUs (AMD EPYC).", "RPBE single point of the defect in the perfect supercell, with a search for lower electronic states, in our DFT code (243 atoms): 1,028 s on 16 vCPUs (AMD EPYC).", "RPBE single point of the host alone in the perfect supercell, with a search for lower electronic states, in our DFT code (243 atoms): 890 s on 16 vCPUs (AMD EPYC)."]}